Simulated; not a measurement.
{"formula": "La3CoAg", "space_group": "Pnma", "property": "orbital make-up of the electronic states", "method": {"name": "r²SCAN, with Löwdin's projections of the states", "program": "our DFT code", "known_error": "In our tests on 61 crystals, our DFT code and VASP agreed within 0.05 eV on a centre and 1 point on a share nine times in ten, but another choice of orbitals often changes a share by 10 to 60% of itself, and typically moves a centre by 0.1 eV, or by 0.3 for an early metal's d and 0.7 for a metal's p."}, "notes": ["Our DFT code projects the states on free atoms' orbitals, made orthogonal by Löwdin's method, and our own script averages over energy, so counts and shares are approximate.", "A shell's centre is the mean energy of the middle 80% of its filled states, over all its element's atoms, and its marks are the means around their 10% and 90% points. Its count includes its share of the bonds, so a formally empty shell has one too.", "Energies are from the Fermi level, and states are counted down to −12 eV, or −17 for La 5d. A shell may have gaps between its marks, so its centre is a mean and needn't be a level. Weight in a distant band can pull a mark far out, and the centre too.", "Densities of states are of both spins, and are converged to about 5%, except beside narrow peaks and in dips. Those at the Fermi level are averaged over about 0.1 eV, so beside a steep edge they take in its tail.", "The rest of the states lies in shells that aren't named, such as most elements' outer s, or in no orbital, as between the atoms. Most metals' empty p shells aren't projected on, so their neighbours' counts and shares take in part of that weight.", "The d shell of La is wide enough to take in part of the neighbours' states, so its weight in the filled states and at the Fermi level can be too high.", "The f shell of La is empty in the free atom, so its count is mixed in from other states, and its weight in the filled states and at the Fermi level depends much on the projection."], "values": {"filled_shells": {"La 5d": {"electrons_per_atom": 2.3, "centre_eV": -1.52, "lower_mark_eV": -3.4, "upper_mark_eV": -0.3}, "La 4f": {"electrons_per_atom": 0.2, "centre_eV": -1.5, "lower_mark_eV": -3.0, "upper_mark_eV": -0.3}, "Co 3d": {"electrons_per_atom": 7.9, "centre_eV": -1.85, "lower_mark_eV": -2.4, "upper_mark_eV": -1.2}, "Ag 4d": {"electrons_per_atom": 9.7, "centre_eV": -5.13, "lower_mark_eV": -5.2, "upper_mark_eV": -5.0}}, "states_at_the_fermi_level_per_eV_per_atom": 0.79, "mean_states_per_eV_per_atom_in_ranges_from_the_fermi_level": {"−1.5 to 0 eV": 0.92, "−0.3 to 0 eV": 0.73, "0 to 0.3 eV": 0.86, "0 to 1.5 eV": 1.2}, "shares_at_the_fermi_level_percent": {"La 5d": 65, "Co 3d": 9, "La 4f": 6, "Ag 4d": 1, "the rest": 19}, "states_at_the_fermi_level_per_eV_per_atom_of_its_element": {"La 5d": 0.86, "La 4f": 0.083, "Co 3d": 0.34, "Ag 4d": 0.039}}, "structure": {"cell": {"a": 8.298, "b": 4.866, "c": 14.045}, "sites": [["La", "4c", 0.0174, 0.25, 0.1075], ["La", "4c", 0.1507, 0.25, 0.5152], ["La", "4c", 0.3077, 0.25, 0.7971], ["Co", "4c", 0.189, 0.25, 0.9442], ["Ag", "4c", 0.4002, 0.25, 0.1695]], "relaxed_in": "r²SCAN", "starting_structure": "a guess, made by putting other elements into another crystal's structure, and relaxing or resizing it with learned potentials"}, "ground_state": {"method": "r²SCAN", "program": "our DFT code", "energy_above_hull_meV_per_atom": 0, "magnetic_order": "none"}, "notes_on_the_results": {"notes": ["Within 1.5 eV of the Fermi level the density of states, per eV and atom and averaged over about 0.1 eV, is highest (2.38) at the lower end of that range. Within 1.5 eV of the Fermi level it is lowest (0.57) at −1.20 eV."]}, "run_times": {"this_property": ["Our DFT code, r²SCAN single point with density of states (20 atoms, 105 k-points, 560-point k-mesh for the density of states): 99 s on 16 vCPUs (AMD EPYC)."]}}